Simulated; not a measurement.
{"property": "nucleation of a metal on a surface: a small cluster", "metal": "Ir", "atoms": 3, "substrate": "bare tetragonal W₂N(001), of the β-Mo₂N type", "series": ["Ir clusters on bare tetragonal W₂N(001), of the β-Mo₂N type, by the number of atoms", "Clusters of 3 atoms on bare tetragonal W₂N(001), of the β-Mo₂N type, by the metal", "Clusters of 3 Ir atoms, by the substrate"], "slab": "The slab was cut from the bulk crystal, with 4 atomic layers. The lowest 2 are held at the bulk's places. Its cell has 96 atoms. This ordered crystal is a model of the cubic phase, whose N atoms are disordered. So a structure in which the slab's atoms have moved far can count some of that gain as binding.", "method": "Plane-wave PAW DFT, with a dipole correction, a 3×3 k-mesh and 0.15 eV of Gaussian smearing, from which the energies are extrapolated to none. PBEsol (cutoff 510 eV) chose the structures. r²SCAN+rVV10 (570 eV) and RPBE (510 eV) relaxed those again wherever they give a value, with no wider search. All are on r²SCAN+rVV10's lattice. In the DFT code each final energy had a search for lower electronic states with collinear spins, which doesn't try every magnetic order. There is no spin–orbit, zero-point or thermal term, and no vibrations were calculated. The free atom is in each method's lowest state, which needn't be the real atom's.", "search": "The learned potentials PET-MAD-S v1.6.0 and PET-OMat-S v1.0.0 (with D3) and a third one relaxed 530 random, grown and altered starts, and any that split or came within 4.3 Å of its periodic image was dropped. PBEsol at 450 eV on a 2×2 k-mesh shifted off Γ began to relax 8 of their low structures, and went on with 2, of which 1 had the full settings. A potential also chose some of the relaxations' steps, but every structure here ends on DFT's own forces (at most 0.06 eV/Å, or 0.08 in the other relaxed methods).", "definitions": "On the learned potentials most of this metal's clusters break bonds of this surface, so flat and heaped ones aren't compared. The energies are of the lowest structure that was met by relaxing clusters onto the surface, and include any reaction, so the binding against free atoms is only a lower bound. A positive binding is a gain.", "known_errors": "This method missed our own marks against measurements. In r²SCAN+rVV10, dimers' binding on metals had a median error of 47% (0.09 eV; always guessing the measured median gives 34%), too strong in 6 of 14, with the right sign in 10 of 11 changes over 0.1 eV. Lone atoms' binding, nearly all on metals, had a median error of 26% (0.53 eV; always guessing the measured median gives 15%), too strong in 21 of 26, with the right sign in 48 of 62 changes over 0.1 eV. Whether the flat cluster of six is the lower gave the observed wetting in 50 of 59 pairs, and wrongly said 'wets' in 9 and 'does not wet' in 0, while guessing that metals alone are wetted gets 50. No nitride, silica or passivated face was among these. A search of twice the effort from another seed, on 5 random pairs of this sort, ended over 0.1 eV lower for 3 of 10 structures and as much higher for 1 (by at most 0.6 eV, or 4% of that one's binding against free atoms).", "doubts": ["Some of these results are doubtful; see the notes after them."], "energies_eV": {"binding per atom, against lone adatoms": {"PBEsol": 0.19, "r²SCAN+rVV10": 0.07, "RPBE": 0.25}, "energy per atom over the bulk metal": {"PBEsol": -0.08, "r²SCAN+rVV10": -0.22, "RPBE": -0.28}, "binding per atom, against free atoms": {"PBEsol": 8.46, "r²SCAN+rVV10": 7.8, "RPBE": 6.81}}, "agreement_on_the_sign": {"binding per atom, against lone adatoms": "all 3 methods agree"}, "structures_in_PBEsol": {"surface_cell_ang": [[12.1, 0.0], [0.0, 12.1]], "lowest": {"shape": "a line", "distances_between_neighbours_ang": [2.65, 2.66], "each_atom's_nearest_in_the_slab_ang": ["W 2.59, W 2.60, W 2.67, W 2.71", "N 1.98", "N 1.98"], "heights_over_the_clean_slab's_highest_atom_but_H_ang": [1.24, 1.16, 0.92], "slab_bonds_parted": {"N–W": 6}, "largest_move_of_a_slab_atom_but_H_ang": 1.93, "bader_charge_e": -1.71, "atoms'_Hirshfeld_moments_muB": [0.0, 0.0, 0.0], "moment_of_the_cell_muB": 0.0, "work_function_eV": 4.55, "binding_within_the_cluster_lifted_off_and_frozen_eV": 7.09, "binding_of_that_frozen_cluster_to_the_slab_eV": 18.29, "distance_to_its_periodic_image_ang": 6.8, "atoms_from_its_middle_ang": ["Ir -0.02 -0.01 0.13", "Ir 0.04 2.65 0.05", "Ir -0.01 -2.64 -0.19"], "nearest_slab_atoms_ang": ["N 0.02 -4.62 -0.07", "N -0.01 4.63 -0.02", "W 1.58 1.51 -1.43", "W -1.66 -1.39 -1.47", "W -1.61 1.43 -1.32", "W 1.71 -1.27 -1.33", "W 1.47 -4.63 -1.38", "W -1.52 -4.67 -1.30", "W 1.48 4.64 -1.29", "W -1.42 4.57 -1.38", "W -0.02 -3.00 -3.17", "W 0.00 0.05 -3.14", "W -0.03 3.10 -3.27"]}}, "lone_adatom": {"binding_against_the_free_atom_eV": {"PBEsol": 8.27, "r²SCAN+rVV10": 7.74, "RPBE": 6.55}, "in_PBEsol": {"each_atom's_nearest_in_the_slab_ang": ["N 2.00"], "heights_over_the_clean_slab's_highest_atom_but_H_ang": [0.81], "slab_bonds_parted": {"N–W": 3}, "largest_move_of_a_slab_atom_but_H_ang": 1.94, "bader_charge_e": -0.74, "atoms'_Hirshfeld_moments_muB": [0.0], "moment_of_the_cell_muB": 0.0, "work_function_eV": 4.18}}, "free_atom's_unpaired_electrons": {"PBEsol": 3.0, "r²SCAN+rVV10": 3.0, "RPBE": 3.0}, "bulk_metal_cohesive_energy_eV": {"PBEsol": 8.38, "r²SCAN+rVV10": 7.58, "RPBE": 6.53}, "clean_slab_in_PBEsol": {"work_function_eV": 4.0}, "other_runs": "Those of the lone adatom, the clean slab and the other references are in this pair's record of two atoms, and each smaller cluster's in its own.", "notes_on_the_results": {"doubts": ["On the learned potentials, bonds of the slab parted under 56% of the clusters of four that were let down on it. Such structures are many, so a lower one may well have been missed, for the lone adatom too.", "The clean slab is magnetic in r²SCAN+rVV10, which may be an artefact, and the energies there include whatever of that magnetism the metal quenches."]}, "run_times": ["relaxations with a learned potential, and not DFT, 2 runs (99 atoms): 12 to 27 s each on one shared H100.", "search for a cluster's structures on the learned potential PET-MAD-S v1.6.0 (99 atoms): 811 s on 8 vCPUs (Intel Xeon).", "search for a cluster's structures on the learned potential PET-OMat-S v1.0.0 (99 atoms): 733 s on 8 vCPUs (AMD EPYC).", "PBEsol points of a first look at a cluster, in the DFT code, 5 runs (99 atoms): 168 to 208 s each on 16 vCPUs (AMD EPYC, Intel Xeon).", "PBEsol points of a first look at a cluster (first steps chosen on PET-MAD-S v1.6.0, corrected to them), in the DFT code, 2 runs (99 atoms): 166 to 217 s each on 16 vCPUs (AMD EPYC, Intel Xeon).", "PBEsol points of a first look at a cluster (first steps chosen on PET-OMat-S v1.0.0, corrected to them), in the DFT code (99 atoms): 379 s on 16 vCPUs (Intel Xeon).", "PBEsol points that relax a cluster (first steps chosen on PET-MAD-S v1.6.0, corrected to them), in the DFT code (99 atoms): 361 s on 8 vCPUs (AMD EPYC).", "PBEsol points that relax a cluster (first steps chosen on PET-OMat-S v1.0.0, corrected to them), in the DFT code (99 atoms): 164 s on 8 vCPUs (Intel Xeon).", "PBEsol points that relax a cluster, with the search for lower states (first steps chosen on PET-MAD-S v1.6.0, corrected to them), in the DFT code (99 atoms): 345 s on 32 vCPUs (AMD EPYC).", "r²SCAN+rVV10 points that relax a cluster, with the search for lower states (first steps chosen on PET-MAD-S v1.6.0, corrected to them), in the DFT code (99 atoms): 2,469 s on 32 vCPUs (AMD EPYC).", "RPBE points that relax a cluster, with the search for lower states (first steps chosen on PET-MAD-S v1.6.0, corrected to them), in the DFT code (99 atoms): 709 s on 32 vCPUs (AMD EPYC).", "PBEsol single points of a cluster lifted off its slab, with the search for lower states, in the DFT code (3 atoms): 44 s on 8 vCPUs (AMD EPYC)."]}